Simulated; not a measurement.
{"subject": "Diffusion of Cl along the Σ5 (001) twist boundary of Mo (bcc)", "series": ["Solutes and the host's own atoms diffusing along the Σ5 (001) twist boundary of Mo (bcc), in which the moving element changes", "Diffusion of Cl along grain boundaries of Mo (bcc), in which the boundary changes", "Diffusion of Cl along the Σ5 (001) twist boundary of metals, in which the host changes"], "method": "Plane-wave PAW r²SCAN, at a cutoff of 450 eV, with no spin–orbit coupling, zero-point energy, tunnelling or entropy. The periodic cell has 164 sites and one defect, 10.0 Å from its images. Its size is fixed, as are the atoms at its second boundary, 13.1 Å away. The perfect crystal's cell has 128 sites, and meshes that are about as dense. A learned potential proposed the defect's forms and the hops between them, some of several atoms at once, within about 4.5 Å of the boundary. An optimiser of ours then relaxed on r²SCAN's forces the forms that might be lowest, and the forms and saddles of the lowest routes, aiming at 0.03 eV/Å, on 4 k-points and with a Gaussian smearing of 0.25 eV. Those runs had no spin. It passed by those of the host's hops that the potential, corrected by the case's DFT results, put about 0.3 eV or more under their route's top. Hops in which atoms pass from site to site in a ring round the cell were left out. Each relaxed hop was traced from end to end, in steps that move no atom by more than about 1 Å, so a short one may have no points but its ends and its top. No frequencies were calculated. Each energy is a single point on 22 k-points, with a search for lower electronic states, extrapolated from a smearing of 0.15 eV. There the program solves a few k-points and interpolates to the rest, and the search's trials take a coarser mesh. The other methods are such single points on r²SCAN's deciding structures, on 22 k-points, scaled to their own volume of Mo: PBEsol (390 eV, lengths × 0.9932) and RPBE (390 eV, lengths × 1.008). Lengths, charges and moments are r²SCAN's. A route is a chain of hops that carries Cl on without end, at least partly along the named direction, and its migration barrier is its highest point over that defect's lowest form. A guest and its vacancy or extra atom travel together, within about half the cell's width, so routes on which they part are left out. Each activation energy counts from the lowest state in its own cell, so where the boundary binds the mover it can have a higher one than the crystal and still carry more. An activation energy adds the cost of forming that defect from the lowest state of Cl in the same cell, with the host's atoms taken from or given to the perfect crystal.", "known_errors": "In random cases without a gap, a second search, twice as hard and on another potential, changed the easiest direction's value by 0.03 eV on average (2% of the mean value), and by over 0.1 eV in 4 of 32, and the other direction's by 0.02 eV on average (1% of the mean value), and by over 0.1 eV in 3 of 32. In tests, mostly of metals' grain boundaries, a new search in a cell of about twice the area changed the easiest direction's value by 0.15 eV on average (8% of the mean value), and by over 0.1 eV in 7 of 12, and the other direction's by 0.13 eV on average (6% of the mean value), and by over 0.1 eV in 3 of 11. One ordered boundary or interface at 0 K isn't a real one, which is more disordered and has many routes.", "lab_check": "This sort missed its lab check, of activation energies in metals. Differences between guests in one metal were off by 0.41 eV, or 148% of their measured size. Differences between metals' self-diffusion were off by 0.50 eV, or 54% of their measured size. Most guests' measurements are of the triple product, which includes segregation, and were compared with the route's top over the guest in the perfect crystal. The median of three of our higher-energy boundaries stood for a polycrystal. Each was taken in its easiest direction, though a real polycrystal needs the harder ones too.", "clean_boundary": {"method": "r²SCAN", "crystal": "bcc", "sigma": 5, "disorientation_deg": 36.87, "energy_J_m2": 2.285, "excess_volume_A": 0.18, "work_of_separation_J_m2": 4.71, "roomiest_hole_radius_A": 2.09, "roomiest_hole_radius_in_the_bulk_A": 1.76, "repeat_in_coincidence_cells": 1, "found_by": "A search of 1,030 trials on interatomic potentials, ranked by the learned PET-MAD, varied the grains' slide, the boundary's number of atoms and its repeat, at the crystal's composition. r²SCAN relaxed the lowest candidates, and this is the lowest of those that ended soundly, or the simplest that ties with it. Another form lies within 3% of its energy."}, "in_the_perfect_crystal": [{"defect": "Cl on a site", "searched": {"PET-MAD": {"starts": 5, "forms": 1}, "r²SCAN": {"forms": 1}}, "forms": [{"form": "A", "Cl": {"neighbours_A": {"Mo": [2.49, 2.49, 2.49, 2.49]}, "next_atom_beyond_those_A": 2.77, "Voronoi_volume_A3": 15.7, "from_the_nearest_Mo_site_A": 0.47, "Bader_charge_e": -0.8}, "over_the_lowest_form_eV": {"r²SCAN": 0.0}}], "lowest_form_over_the_lowest_state_of_Cl_here_eV": {"r²SCAN": 0.0, "PBEsol": 0.0, "RPBE": 0.0}}, {"defect": "Cl in place of Mo, with one Mo vacancy", "not_calculated": "The learned potential put this defect's forms, and any routes that it found, over 1 eV above another's."}, {"defect": "Cl as an interstitial, or on a site beside an interstitial Mo atom", "searched": {"PET-MAD": {"starts": 42, "forms": 2, "paths": 99}, "r²SCAN": {"forms": 2, "paths": 4, "further_tops_looked_at": 4}}, "forms": [{"form": "A", "Cl": {"neighbours_A": {"Mo": [2.17, 2.17, 2.17, 2.17]}, "next_atom_beyond_those_A": 2.86, "Voronoi_volume_A3": 12.3, "from_the_nearest_Mo_site_A": 1.76, "Bader_charge_e": -0.99}, "over_the_lowest_form_eV": {"r²SCAN": 0.0}}], "lowest_form_over_the_lowest_state_of_Cl_here_eV": {"r²SCAN": 2.98, "PBEsol": 3.1, "RPBE": 2.92}, "main_hops": [{"hop": 1, "between_forms": ["A", "A"], "atoms_that_move_A": [["Cl", 1.11]], "Cl_at_the_top": {"neighbours_A": {"Mo": [2.15, 2.15, 2.17, 2.38, 2.4]}, "next_atom_beyond_those_A": 2.9, "Voronoi_volume_A3": 12.5, "Bader_charge_e": -0.99}, "top_over_its_two_ends_eV": {"r²SCAN": [0.09, 0.09]}, "top_over_the_lowest_form_eV": {"r²SCAN": 0.09}}], "lowest_route_in_any_direction": {"hops_in_a_repeat": 3, "repeat_A": 2.74, "highest_hop": 1, "migration_barrier_eV": {"r²SCAN": 0.09, "PBEsol": 0.06, "RPBE": 0.08}}}], "at_the_boundary": [{"defect": "Cl on a site", "searched": {"PET-OMAD": {"starts": 30, "forms": 14}, "r²SCAN": {"forms": 2}}, "forms": [{"form": "A", "Cl": {"height_A": 0.15, "neighbours_A": {"Mo": [2.39, 2.39, 2.5, 2.56, 2.67]}, "next_atom_beyond_those_A": 3.02, "Voronoi_volume_A3": 16.2, "from_the_nearest_Mo_site_A": 0.49, "Bader_charge_e": -0.84}, "over_the_lowest_form_eV": {"r²SCAN": 0.0}}], "lowest_form_over_the_lowest_state_of_Cl_here_eV": {"r²SCAN": 0.14, "PBEsol": 0.22, "RPBE": 0.08}}, {"defect": "Cl in place of Mo, with one Mo vacancy", "searched": {"PET-OMAD": {"starts": 292, "forms": 341, "paths": 765}, "r²SCAN": {"forms": 36, "paths": 26, "further_tops_looked_at": 15}}, "forms": [{"form": "A", "Cl": {"height_A": 0.22, "neighbours_A": {"Mo": [2.55, 2.56, 2.63, 2.66, 2.67, 2.69]}, "next_atom_beyond_those_A": 3.18, "Voronoi_volume_A3": 18.1, "from_the_nearest_Mo_site_A": 1.47, "Bader_charge_e": -0.81}, "emptiest_Mo_site_before_it_was_emptied": {"height_A": 0.39, "neighbours_A": {"Mo": [2.51, 2.57, 2.65, 2.66, 2.74, 2.78, 2.9, 2.93, 3.02, 3.02, 3.22, 3.24]}, "next_atom_beyond_those_A": 4.04, "Voronoi_volume_A3": 15.8}, "nearest_atom_to_that_site_now_A": 1.52, "Cl_to_that_A": 1.52, "over_the_lowest_form_eV": {"r²SCAN": 0.0}}, {"form": "B", "Cl": {"height_A": 0.0, "neighbours_A": {"Mo": [2.44, 2.45, 2.45, 2.45]}, "next_atom_beyond_those_A": 3.1, "Voronoi_volume_A3": 18.7, "from_the_nearest_Mo_site_A": 1.35, "Bader_charge_e": -0.8}, "emptiest_Mo_site_before_it_was_emptied": {"height_A": 0.39, "neighbours_A": {"Mo": [2.51, 2.57, 2.65, 2.66, 2.74, 2.78, 2.9, 2.93, 3.02, 3.02, 3.22, 3.24]}, "next_atom_beyond_those_A": 4.04, "Voronoi_volume_A3": 15.8}, "nearest_atom_to_that_site_now_A": 1.39, "Cl_to_that_A": 1.39, "over_the_lowest_form_eV": {"r²SCAN": 0.04}}, {"form": "C", "Cl": {"height_A": 1.64, "neighbours_A": {"Mo": [2.38, 2.41, 2.47, 2.51, 2.58]}, "next_atom_beyond_those_A": 3.24, "Voronoi_volume_A3": 17.2, "from_the_nearest_Mo_site_A": 0.81, "Bader_charge_e": -0.82}, "emptiest_Mo_site_before_it_was_emptied": {"height_A": 0.39, "neighbours_A": {"Mo": [2.52, 2.56, 2.65, 2.67, 2.74, 2.78, 2.9, 2.93, 3.02, 3.02, 3.23, 3.24]}, "next_atom_beyond_those_A": 4.04, "Voronoi_volume_A3": 15.8}, "nearest_atom_to_that_site_now_A": 1.59, "Cl_to_that_A": 4.7, "host_atoms_well_off_their_sites": 1, "over_the_lowest_form_eV": {"r²SCAN": 0.11}}, {"form": "D", "Cl": {"height_A": 0.06, "neighbours_A": {"Mo": [2.39, 2.41, 2.47, 2.51, 2.57]}, "next_atom_beyond_those_A": 3.24, "Voronoi_volume_A3": 17.3, "from_the_nearest_Mo_site_A": 1.04, "Bader_charge_e": -0.81}, "emptiest_Mo_site_before_it_was_emptied": {"height_A": 1.95, "neighbours_A": {"Mo": [2.66, 2.66, 2.67, 2.67, 2.68, 2.68, 2.78, 2.78, 3.05, 3.07, 3.08, 3.26, 3.26]}, "next_atom_beyond_those_A": 4.14, "Voronoi_volume_A3": 15.3}, "nearest_atom_to_that_site_now_A": 1.55, "Cl_to_that_A": 5.42, "host_atoms_well_off_their_sites": 4, "over_the_lowest_form_eV": {"r²SCAN": 0.12}}, {"form": "E", "Cl": {"height_A": 0.07, "neighbours_A": {"Mo": [2.34, 2.4, 2.41, 2.5, 2.76]}, "next_atom_beyond_those_A": 3.06, "Voronoi_volume_A3": 16.9, "from_the_nearest_Mo_site_A": 0.84, "Bader_charge_e": -0.84}, "emptiest_Mo_site_before_it_was_emptied": {"height_A": 0.39, "neighbours_A": {"Mo": [2.51, 2.57, 2.65, 2.66, 2.74, 2.78, 2.9, 2.93, 3.02, 3.02, 3.22, 3.24]}, "next_atom_beyond_those_A": 4.04, "Voronoi_volume_A3": 15.8}, "nearest_atom_to_that_site_now_A": 1.67, "Cl_to_that_A": 4.83, "host_atoms_well_off_their_sites": 1, "over_the_lowest_form_eV": {"r²SCAN": 0.45}}, {"form": "F", "Cl": {"height_A": 0.12, "neighbours_A": {"Mo": [2.33, 2.39, 2.44, 2.49, 2.5]}, "next_atom_beyond_those_A": 2.97, "Voronoi_volume_A3": 16.0, "from_the_nearest_Mo_site_A": 0.85, "Bader_charge_e": -0.86}, "emptiest_Mo_site_before_it_was_emptied": {"height_A": 1.95, "neighbours_A": {"Mo": [2.66, 2.66, 2.67, 2.67, 2.68, 2.68, 2.78, 2.78, 3.05, 3.07, 3.08, 3.26, 3.26]}, "next_atom_beyond_those_A": 4.14, "Voronoi_volume_A3": 15.3}, "nearest_atom_to_that_site_now_A": 1.53, "Cl_to_that_A": 4.68, "host_atoms_well_off_their_sites": 3, "over_the_lowest_form_eV": {"r²SCAN": 1.21}}], "lowest_form_over_the_lowest_state_of_Cl_here_eV": {"r²SCAN": 0.88, "PBEsol": 1.05, "RPBE": 0.79}, "main_hops": [{"hop": 1, "between_forms": ["one that isn't listed", "one that isn't listed"], "atoms_that_move_A": [["Mo", 2.09], ["Mo", 1.51], ["Mo", 1.41]], "Mo_at_the_top": {"height_A": 0.06, "neighbours_A": {"Mo": [2.44, 2.44, 2.61, 2.66, 2.91]}, "next_atom_beyond_those_A": 3.16, "Voronoi_volume_A3": 18.0, "Bader_charge_e": -0.06}, "top_over_the_lowest_form_eV": {"r²SCAN": 1.27}}, {"hop": 2, "between_forms": ["F", "D"], "atoms_that_move_A": [["Cl", 1.55], ["Mo", 1.28]], "Cl_at_the_top": {"height_A": 0.03, "neighbours_A": {"Mo": [2.36, 2.4, 2.51, 2.59, 2.73, 2.86, 2.91]}, "next_atom_beyond_those_A": 3.28, "Voronoi_volume_A3": 16.2, "Bader_charge_e": -0.84}, "top_over_its_two_ends_eV": {"r²SCAN": [0.06, 1.16]}, "top_over_the_lowest_form_eV": {"r²SCAN": 1.28}}, {"hop": 3, "between_forms": ["one that isn't listed", "one that isn't listed"], "atoms_that_move_A": [["Mo", 2.12], ["Mo", 1.52], ["Mo", 1.45]], "Mo_at_the_top": {"height_A": 0.06, "neighbours_A": {"Mo": [2.44, 2.44, 2.61, 2.67, 2.91]}, "next_atom_beyond_those_A": 3.16, "Voronoi_volume_A3": 18.1, "Bader_charge_e": -0.06}, "top_over_the_lowest_form_eV": {"r²SCAN": 1.3}}, {"hop": 4, "between_forms": ["F", "E"], "atoms_that_move_A": [["Mo", 1.5], ["Mo", 0.94]], "Mo_at_the_top": {"height_A": 1.32, "neighbours_A": {"Mo": [2.47, 2.52, 2.61, 2.74, 2.79]}, "next_atom_beyond_those_A": 3.09, "Voronoi_volume_A3": 17.5, "Bader_charge_e": 0.11}, "top_over_its_two_ends_eV": {"r²SCAN": [0.14, 0.9]}, "top_over_the_lowest_form_eV": {"r²SCAN": 1.36}}], "lowest_route_along_[310]": {"hops_in_a_repeat": 40, "repeat_A": {"[310]": 4.98, "[-130]": 4.98}, "highest_hop": 4, "migration_barrier_eV": {"r²SCAN": 1.36, "PBEsol": 1.32, "RPBE": 1.3}}, "lowest_route_along_[-130]": {"hops_in_a_repeat": 40, "repeat_A": {"[310]": 4.98, "[-130]": 4.98}, "highest_hop": 4, "migration_barrier_eV": {"r²SCAN": 1.36, "PBEsol": 1.32, "RPBE": 1.3}}}, {"defect": "Cl as an interstitial, or on a site beside an interstitial Mo atom", "searched": {"PET-OMAD": {"starts": 265, "forms": 87, "paths": 297}, "r²SCAN": {"forms": 4, "paths": 5, "further_tops_looked_at": 6}}, "forms": [{"form": "A", "Cl": {"height_A": 0.35, "neighbours_A": {"Mo": [2.35, 2.35, 2.39, 2.41, 2.41, 2.48, 2.49]}, "next_atom_beyond_those_A": 3.53, "Voronoi_volume_A3": 13.1, "from_the_nearest_Mo_site_A": 1.85, "Bader_charge_e": -0.99}, "over_the_lowest_form_eV": {"r²SCAN": 0.0}}, {"form": "B", "Cl": {"height_A": 1.18, "neighbours_A": {"Mo": [2.24, 2.27, 2.3, 2.4, 2.45, 2.61, 2.71]}, "next_atom_beyond_those_A": 3.37, "Voronoi_volume_A3": 13.0, "from_the_nearest_Mo_site_A": 1.42, "Bader_charge_e": -1.01}, "host_atoms_well_off_their_sites": 1, "over_the_lowest_form_eV": {"r²SCAN": 0.9}}, {"form": "C", "Cl": {"height_A": 0.17, "neighbours_A": {"Mo": [2.24, 2.28, 2.31, 2.39, 2.48, 2.68]}, "next_atom_beyond_those_A": 2.91, "Voronoi_volume_A3": 13.5, "from_the_nearest_Mo_site_A": 1.67, "Bader_charge_e": -0.98}, "over_the_lowest_form_eV": {"r²SCAN": 1.06}}], "lowest_form_over_the_lowest_state_of_Cl_here_eV": {"r²SCAN": 0.0, "PBEsol": 0.0, "RPBE": 0.0}, "main_hops": [{"hop": 1, "between_forms": ["B", "C"], "atoms_that_move_A": [["Cl", 2.33]], "Cl_at_the_top": {"height_A": 0.32, "neighbours_A": {"Mo": [2.28, 2.28, 2.31, 2.4, 2.56, 2.82]}, "next_atom_beyond_those_A": 3.13, "Voronoi_volume_A3": 14.7, "Bader_charge_e": -0.9}, "top_over_its_two_ends_eV": {"r²SCAN": [0.53, 0.38]}, "top_over_the_lowest_form_eV": {"r²SCAN": 1.43}}, {"hop": 2, "between_forms": ["A", "one that isn't listed"], "atoms_that_move_A": [["Cl", 3.13]], "Cl_at_the_top": {"height_A": 0.33, "neighbours_A": {"Mo": [2.28, 2.28, 2.31, 2.4, 2.55, 2.82]}, "next_atom_beyond_those_A": 3.14, "Voronoi_volume_A3": 14.7, "Bader_charge_e": -0.9}, "top_over_the_lowest_form_eV": {"r²SCAN": 1.45}}], "lowest_route_along_[310]": {"hops_in_a_repeat": 8, "repeat_A": {"[310]": 4.98, "[-130]": 4.98}, "highest_hop": 2, "migration_barrier_eV": {"r²SCAN": 1.45, "PBEsol": 1.47, "RPBE": 1.3}}, "lowest_route_along_[-130]": {"hops_in_a_repeat": 8, "repeat_A": {"[310]": 4.98, "[-130]": 4.98}, "highest_hop": 2, "migration_barrier_eV": {"r²SCAN": 1.45, "PBEsol": 1.47, "RPBE": 1.3}}}], "result": {"in the perfect crystal": {"carried_in_r²SCAN_by": "Cl as an interstitial, or on a site beside an interstitial Mo atom", "activation_energy_eV": {"r²SCAN": 3.07, "PBEsol": 3.16, "RPBE": 2.99}}, "along [310]": {"carried_in_r²SCAN_by": "Cl as an interstitial, or on a site beside an interstitial Mo atom", "activation_energy_eV": {"r²SCAN": 1.45, "PBEsol": 1.47, "RPBE": 1.3}}, "along [-130]": {"carried_in_r²SCAN_by": "Cl as an interstitial, or on a site beside an interstitial Mo atom", "activation_energy_eV": {"r²SCAN": 1.45, "PBEsol": 1.47, "RPBE": 1.3}}, "segregation_energy_eV_negative_if_bound": {"r²SCAN": -2.17, "PBEsol": -1.88, "RPBE": -1.79}, "easiest_top_over_the_lowest_state_in_the_perfect_crystal_eV": {"r²SCAN": -0.73, "PBEsol": -0.41, "RPBE": -0.49}, "easiest_direction_less_the_perfect_crystal_eV": {"r²SCAN": -1.62, "PBEsol": -1.69, "RPBE": -1.7}, "agreement": "The methods agree on the sign. In r²SCAN, PBEsol and RPBE the activation energy is lower along the boundary. They span 0.08 eV, or 5% of the largest.", "with_the_segregation_energy_counted": {"about": "That difference plus the segregation energy is the change in the activation energy of the flux of Cl, while it's dilute and in equilibrium with the perfect crystal. A strongly bound one soon fills its sites, and then gains less.", "easiest_direction_less_the_perfect_crystal_eV": {"r²SCAN": -3.79, "PBEsol": -3.58, "RPBE": -3.49}, "agreement": "The methods agree on the sign. In r²SCAN, PBEsol and RPBE that flux has a lower activation energy along the boundary. They span 0.30 eV, or 8% of the largest."}, "log10_rates": {"about": "The common logarithm of (kT/h) exp(−E/kT), per second, with that activation energy as E. The prefactor is assumed, and entropies and correlation are left out, so it may be off by a few powers of ten.", "at_100_C": {"easiest direction": {"r²SCAN": -6.7, "PBEsol": -7.0, "RPBE": -4.7, "spread": 2.3}, "perfect crystal": {"r²SCAN": -28.6, "PBEsol": -29.8, "RPBE": -27.5, "spread": 2.3}}, "at_400_C": {"easiest direction": {"r²SCAN": 2.3, "PBEsol": 2.1, "RPBE": 3.4, "spread": 1.3}, "perfect crystal": {"r²SCAN": -9.8, "PBEsol": -10.5, "RPBE": -9.2, "spread": 1.3}}}}, "structures": {"of": "Cl as an interstitial, or on a site beside an interstitial Mo atom, at the boundary, relaxed in r²SCAN", "cell_A": [[9.9636, 0.0, 0.0], [0.0, 9.9636, 0.0], [-1.9842, 1.9842, 26.1971]], "boundary_at_z_A": 13.1, "symbols": "Mo Mo Mo Mo Mo Mo Mo Mo Mo Mo Mo Mo Mo Mo Mo Mo Mo Mo Mo Mo Mo Mo Mo Mo Mo Mo Mo Mo Mo Mo Mo Mo Mo Mo Mo Mo Mo Mo Mo Mo Mo Mo Mo Mo Mo Mo Mo Mo Mo Mo Mo Mo Mo Mo Mo Mo Mo Mo Mo Mo Mo Mo Mo Mo Mo Mo Mo Mo Mo Mo Mo Mo Mo Mo Mo Mo Mo Mo Mo Mo Mo Mo Mo Mo Mo Mo Mo Mo Mo Mo Mo Mo Mo Mo Mo Mo Mo Mo Mo Mo Mo Mo Mo Mo Mo Mo Mo Mo Mo Mo Mo Mo Mo Mo Mo Mo Mo Mo Mo Mo Mo Mo Mo Mo Mo Mo Mo Mo Mo Mo Mo Mo Mo Mo Mo Mo Mo Mo Mo Mo Mo Mo Mo Mo Mo Mo Mo Mo Mo Mo Mo Mo Mo Mo Mo Mo Mo Mo Mo Mo Mo Mo Mo Mo Cl", "lowest_form_A": [[8.54, 0.08, 0.0], [5.4, 1.92, 0.0], [1.43, -0.25, 0.39], [2.55, 2.24, 0.39], [3.64, 0.35, 1.73], [5.33, -3.34, 1.73], [6.58, -0.43, 1.92], [7.37, 2.43, 1.92], [4.48, 3.49, 1.95], [4.99, 2.98, 24.25], [3.92, 5.87, 24.27], [6.05, 0.1, 24.27], [3.14, -1.15, 24.47], [1.84, 2.14, 24.47], [3.74, 1.05, 25.81], [1.25, -0.07, 25.81], [13.52, 5.06, 0.0], [10.38, 6.9, 0.0], [6.41, 4.73, 0.39], [7.53, 7.23, 0.39], [8.62, 5.33, 1.73], [10.31, 1.65, 1.73], [11.56, 4.55, 1.92], [12.35, 7.41, 1.92], [9.46, 8.47, 1.95], [9.97, 7.96, 24.25], [8.91, 10.85, 24.27], [11.03, 5.08, 24.27], [8.13, 3.83, 24.47], [6.83, 7.12, 24.47], [8.72, 6.03, 25.81], [6.23, 4.91, 25.81], [1.5, -0.46, 3.38], [2.48, 2.45, 3.39], [4.48, -1.5, 3.4], [5.46, 1.5, 3.4], [8.49, 0.5, 3.41], [5.48, -3.48, 4.93], [3.49, 0.49, 4.92], [7.47, 2.49, 4.97], [6.48, -0.5, 4.98], [4.49, 3.48, 4.98], [1.49, -0.49, 6.51], [4.49, -1.5, 6.52], [2.49, 2.49, 6.53], [5.48, 1.5, 6.53], [8.47, 0.49, 6.54], [0.49, 1.5, 8.07], [3.48, 0.5, 8.05], [2.49, -2.49, 8.06], [6.48, -0.49, 8.12], [4.49, 3.47, 8.12], [1.45, -0.5, 9.6], [4.53, -1.5, 9.61], [5.48, 1.5, 9.65], [2.49, 2.54, 9.67], [8.44, 0.46, 9.7], [0.49, 1.51, 11.13], [2.58, -2.54, 11.02], [3.4, 0.54, 11.02], [4.66, 3.34, 11.38], [6.28, -0.37, 11.34], [2.44, 2.75, 12.7], [3.54, 5.21, 12.7], [1.0, 0.2, 13.39], [4.98, -2.2, 13.38], [6.7, 2.07, 13.51], [4.29, 0.98, 13.5], [6.15, -0.17, 14.86], [4.82, 3.17, 14.82], [1.94, 1.93, 15.07], [-0.99, 1.1, 15.07], [2.99, -1.0, 15.14], [6.93, 1.98, 16.52], [4.03, 1.0, 16.51], [2.99, 3.98, 16.56], [4.99, -1.99, 16.57], [0.99, -0.01, 16.58], [4.98, 2.99, 18.06], [5.99, -0.01, 18.08], [-1.0, 1.0, 18.12], [2.0, 1.98, 18.13], [2.99, -1.0, 18.13], [6.97, 1.99, 19.66], [2.99, 3.98, 19.67], [3.99, 0.99, 19.66], [4.98, -2.0, 19.68], [1.0, -0.01, 19.69], [4.99, 2.98, 21.21], [5.98, 0.0, 21.22], [3.99, 5.97, 21.23], [1.99, 1.99, 21.27], [3.0, -1.0, 21.27], [6.98, 2.01, 22.79], [3.0, 3.96, 22.8], [0.0, 2.98, 22.8], [3.95, 0.99, 22.81], [1.04, -0.0, 22.81], [6.48, 4.52, 3.39], [7.47, 7.43, 3.39], [9.46, 3.48, 3.4], [10.44, 6.48, 3.4], [13.47, 5.48, 3.41], [10.46, 1.51, 4.93], [8.47, 5.47, 4.93], [12.45, 7.47, 4.96], [11.46, 4.48, 4.97], [9.46, 8.47, 4.99], [6.48, 4.49, 6.52], [9.46, 3.49, 6.53], [7.48, 7.47, 6.53], [10.46, 6.47, 6.53], [13.46, 5.47, 6.54], [5.48, 6.47, 8.07], [8.46, 5.48, 8.08], [7.48, 2.49, 8.09], [11.45, 4.5, 8.12], [9.46, 8.46, 8.12], [6.47, 4.48, 9.65], [9.48, 3.48, 9.66], [10.47, 6.47, 9.65], [7.5, 7.51, 9.7], [13.46, 5.42, 9.67], [5.49, 6.45, 11.13], [7.56, 2.57, 11.16], [8.38, 5.4, 11.16], [9.66, 8.34, 11.34], [11.28, 4.63, 11.38], [7.5, 7.7, 12.66], [8.44, 10.23, 12.66], [6.45, 4.91, 13.07], [9.49, 3.06, 13.07], [11.65, 6.99, 13.5], [9.25, 5.9, 13.51], [11.13, 4.79, 14.82], [9.8, 8.13, 14.87], [6.97, 6.86, 15.07], [4.04, 6.03, 15.07], [7.98, 3.98, 15.06], [11.91, 6.97, 16.51], [9.02, 5.98, 16.52], [7.97, 8.96, 16.57], [9.95, 3.0, 16.55], [6.0, 4.96, 16.55], [9.96, 7.97, 18.08], [10.97, 4.98, 18.07], [3.99, 5.98, 18.12], [6.98, 6.96, 18.13], [7.97, 3.98, 18.12], [11.96, 6.97, 19.66], [7.97, 8.96, 19.68], [8.97, 5.97, 19.67], [9.97, 2.99, 19.67], [5.98, 4.97, 19.68], [9.97, 7.96, 21.21], [10.96, 4.98, 21.22], [8.97, 10.95, 21.23], [6.97, 6.97, 21.27], [7.98, 3.98, 21.27], [11.96, 6.99, 22.79], [7.98, 8.94, 22.8], [4.99, 7.96, 22.8], [8.93, 5.97, 22.81], [6.02, 4.98, 22.81], [2.98, -1.0, 12.74]], "top_of_the_easiest_route_A": [[8.54, 0.08, 0.0], [5.4, 1.92, 0.0], [1.43, -0.25, 0.39], [2.55, 2.24, 0.39], [3.64, 0.35, 1.73], [5.33, -3.34, 1.73], [6.58, -0.43, 1.92], [7.37, 2.43, 1.92], [4.48, 3.49, 1.95], [4.99, 2.98, 24.25], [3.92, 5.87, 24.27], [6.05, 0.1, 24.27], [3.14, -1.15, 24.47], [1.84, 2.14, 24.47], [3.74, 1.05, 25.81], [1.25, -0.07, 25.81], [13.52, 5.06, 0.0], [10.38, 6.9, 0.0], [6.41, 4.73, 0.39], [7.53, 7.23, 0.39], [8.62, 5.33, 1.73], [10.31, 1.65, 1.73], [11.56, 4.55, 1.92], [12.35, 7.41, 1.92], [9.46, 8.47, 1.95], [9.97, 7.96, 24.25], [8.91, 10.85, 24.27], [11.03, 5.08, 24.27], [8.13, 3.83, 24.47], [6.83, 7.12, 24.47], [8.72, 6.03, 25.81], [6.23, 4.91, 25.81], [1.51, -0.46, 3.38], [2.49, 2.45, 3.39], [4.49, -1.5, 3.39], [5.46, 1.5, 3.4], [8.5, 0.5, 3.4], [5.49, -3.48, 4.92], [3.51, 0.48, 4.92], [7.49, 2.49, 4.96], [6.5, -0.5, 4.94], [4.5, 3.48, 4.98], [1.53, -0.5, 6.52], [4.51, -1.51, 6.5], [2.51, 2.49, 6.54], [5.5, 1.49, 6.52], [8.51, 0.49, 6.51], [0.54, 1.5, 8.07], [3.52, 0.49, 8.06], [2.54, -2.5, 8.09], [6.52, -0.51, 8.02], [4.51, 3.47, 8.13], [1.54, -0.48, 9.68], [4.55, -1.53, 9.59], [5.53, 1.5, 9.62], [2.53, 2.52, 9.71], [8.55, 0.46, 9.61], [0.49, 1.51, 11.13], [2.7, -2.39, 11.18], [3.45, 0.52, 11.11], [4.7, 3.31, 11.37], [6.59, -0.5, 10.96], [2.27, 2.88, 12.63], [3.54, 5.17, 12.7], [1.23, 0.07, 13.19], [4.85, -2.46, 13.38], [6.66, 2.05, 13.5], [3.84, 1.27, 13.72], [5.96, -0.07, 15.05], [4.82, 3.2, 14.91], [1.8, 1.99, 15.1], [-1.02, 1.08, 15.05], [2.92, -1.01, 15.03], [6.89, 1.99, 16.55], [3.96, 1.0, 16.6], [2.94, 3.99, 16.59], [4.94, -1.98, 16.57], [0.96, -0.02, 16.54], [4.94, 2.99, 18.1], [5.95, -0.0, 18.12], [-1.03, 0.99, 18.12], [1.95, 1.99, 18.14], [2.95, -1.0, 18.12], [6.95, 1.99, 19.68], [2.96, 3.99, 19.69], [3.96, 1.0, 19.69], [4.95, -1.99, 19.69], [0.97, -0.0, 19.68], [4.96, 2.99, 21.22], [5.96, 0.0, 21.23], [3.97, 5.97, 21.24], [1.97, 1.99, 21.28], [2.98, -1.0, 21.27], [6.97, 2.01, 22.8], [2.98, 3.96, 22.8], [-0.01, 2.98, 22.8], [3.94, 0.99, 22.82], [1.03, 0.0, 22.81], [6.49, 4.52, 3.38], [7.48, 7.43, 3.38], [9.48, 3.49, 3.4], [10.45, 6.48, 3.4], [13.48, 5.47, 3.41], [10.48, 1.5, 4.92], [8.49, 5.46, 4.92], [12.47, 7.47, 4.97], [11.48, 4.48, 4.98], [9.49, 8.47, 4.97], [6.5, 4.48, 6.51], [9.5, 3.49, 6.52], [7.51, 7.46, 6.5], [10.49, 6.47, 6.52], [13.48, 5.46, 6.54], [5.51, 6.46, 8.05], [8.5, 5.46, 8.06], [7.51, 2.48, 8.07], [11.49, 4.5, 8.14], [9.52, 8.46, 8.1], [6.49, 4.47, 9.63], [9.5, 3.48, 9.64], [10.52, 6.5, 9.61], [7.55, 7.46, 9.6], [13.47, 5.43, 9.71], [5.52, 6.41, 11.1], [7.57, 2.52, 11.16], [8.4, 5.37, 11.15], [9.71, 8.29, 11.35], [11.2, 4.78, 11.39], [7.58, 7.63, 12.66], [8.56, 10.19, 12.7], [6.45, 4.85, 13.06], [9.43, 3.05, 13.1], [11.75, 7.06, 13.48], [9.22, 5.88, 13.51], [11.08, 4.84, 14.86], [9.81, 8.09, 14.83], [6.92, 6.86, 15.04], [3.96, 5.98, 15.13], [7.93, 3.96, 15.07], [11.88, 6.99, 16.54], [8.97, 5.99, 16.52], [7.93, 8.97, 16.52], [9.89, 3.01, 16.56], [5.97, 4.98, 16.58], [9.92, 7.97, 18.07], [10.93, 4.99, 18.08], [3.95, 5.99, 18.15], [6.94, 6.98, 18.12], [7.94, 3.99, 18.14], [11.92, 6.98, 19.67], [7.95, 8.96, 19.67], [8.94, 5.98, 19.67], [9.94, 2.99, 19.68], [5.96, 4.99, 19.7], [9.94, 7.97, 21.21], [10.94, 4.99, 21.22], [8.95, 10.95, 21.23], [6.95, 6.97, 21.27], [7.97, 3.98, 21.28], [11.95, 6.99, 22.79], [7.97, 8.94, 22.8], [4.98, 7.97, 22.81], [8.92, 5.97, 22.81], [6.01, 4.99, 22.82], [5.23, -0.26, 12.77]]}, "run_times": ["search for forms and paths on the learned potential PET-OMAD, 25 runs (163 to 165 atoms): 4 to 287 s each on 8 vCPUs (AMD EPYC, AMD EPYC 9755, Intel Xeon).", "search for forms and paths on the learned potential PET-OMAD, 3 runs (163 to 165 atoms): 29 to 4,547 s each on 16 vCPUs (AMD EPYC, AMD EPYC 9755, Intel Xeon).", "r²SCAN relaxations of forms, paths and saddles in the DFT code, 63 runs (163 to 165 atoms): 134 to 4,462 s each on 16 vCPUs (AMD EPYC, Intel Xeon).", "r²SCAN single point, with a search for lower electronic states, in the DFT code, 16 runs (163 to 165 atoms): 43 to 59 s each on one H100.", "PBEsol stresses of the perfect crystal, for its lattice, in the DFT code (1 atoms): 5 s on 16 vCPUs (AMD EPYC).", "PBEsol single point, with a search for lower electronic states, in the DFT code, 9 runs (163 to 165 atoms): 25 to 30 s each on one H100.", "RPBE stresses of the perfect crystal, for its lattice, in the DFT code (1 atoms): 4 s on 16 vCPUs (AMD EPYC).", "RPBE single point, with a search for lower electronic states, in the DFT code, 9 runs (163 to 165 atoms): 26 to 46 s each on one H100.", "r²SCAN relaxations of forms, paths and saddles in the DFT code, 21 runs (163 atoms): 11 to 86 s each on one H100.", "force constants on the learned potential PET-OMAD, from which DFT's optimiser starts, 16 runs (163 atoms): 30 to 52 s each on 8 vCPUs (AMD EPYC 9755).", "r²SCAN single point, with a search for lower electronic states, in the DFT code (164 atoms): 46 s on one H200.", "search for forms and paths on the learned potential PET-MAD, 9 runs (127 to 129 atoms): 4 to 2,077 s each on 8 vCPUs (AMD EPYC, Intel Xeon).", "r²SCAN relaxations of forms, paths and saddles in the DFT code, 9 runs (128 to 129 atoms): 185 to 3,141 s each on 8 vCPUs (AMD EPYC, AMD EPYC 9755, Intel Xeon).", "r²SCAN single point, with a search for lower electronic states, in the DFT code, 4 runs (128 to 129 atoms): 265 to 464 s each on 16 vCPUs (AMD EPYC, Intel Xeon).", "PBEsol single point, with a search for lower electronic states, in the DFT code, 3 runs (128 to 129 atoms): 278 to 486 s each on 16 vCPUs (Intel Xeon).", "RPBE single point, with a search for lower electronic states, in the DFT code, 3 runs (128 to 129 atoms): 209 to 418 s each on 16 vCPUs (AMD EPYC, Intel Xeon, Intel Xeon 6975P-C).", "PBEsol single point, with a search for lower electronic states, in the DFT code (128 atoms): 24 s on one H200.", "RPBE single point, with a search for lower electronic states, in the DFT code (128 atoms): 18 s on one H200."]}